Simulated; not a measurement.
{"material": "Pm-3m PrMg(100) on Fm-3m RbBr(100)", "family": "metals on semiconductors and insulators", "design": {"substrate": "RbBr", "film": "PrMg", "fit": 1}, "method": "One abrupt interface between two stoichiometric slabs in vacuum, at 0 K, with the film strained to the substrate. Indices are on the axes of each space group's standard setting. Each crystal was relaxed beforehand in r²SCAN+rVV10 in VASP. The learned potential PET-MAD ranked its faces and endings, and with D3 chose the arrangement, and but for magnetic metals and some other magnets set the film's thinning and inner displacements and each slab's far face, which DFT holds as they are. r²SCAN+rVV10 in our DFT code (PAW, 480 eV, dipole correction) relaxed up to 6 Å on each side of the interface, and the same atoms of each slab alone, for up to three pairs of endings. The values are those of the pair with the highest work of separation less the cost of its two cuts, which is the potential's less what the bare slabs gain in DFT. Band edges are those of the unstrained bulk crystals in HSE06, plus any spin–orbit shift from r²SCAN in VASP, lined up by the atoms' potentials in each slab's middle, and followed to the interface along any field there.", "check_against_measurements": {"summary": "The barriers were compared with published measurements on 249 pairs, whatever face was measured and with a pair's two barriers related by its measured gap, and were 0.45 eV off for electrons and 0.53 for holes (root mean square), with the largest misses on wide gaps. Their differences between two substrates under one metal beat predicting none, though for electrons only narrowly without the gaps of over 5 eV, but those between two metals on one substrate didn't: they were 0.44 eV off against 0.38, though 70% of those measured at 0.2 eV or more had the right sign. The works were compared with those of 62 pairs, mostly from liquid drops on ceramics or glass and then raised by 28% (the median by which the solid metals' calculated surface energies exceed their liquids' measured surface tensions), and were 0.76 J/m² too high on average, most of all on nitrides, SiC and diamond, and their differences were worse than predicting none (1.04 against 0.54 J/m²). The dipole is unchecked. Where two metals' barriers were calculated to differ by 0.65 eV or more, the measured difference was typically a third of that, so a ranking of metals is the calculation's, and may not hold in real contacts. The 25 electron barriers that were calculated at 0.6 eV or less, with 1.5 eV or more for holes, were 0.5 eV too low on average. About a fifth of the library was added after this comparison: most of its magnets, ordered alloys and semimetals, every crystal of over 24 atoms, and those with Pr, Nd or a noble gas. Eleven electron barriers with those metals, seven of them Cr's, were then 0.77 eV off, or 0.43 without Cr on BN, which was 2.2 eV too low. Three more were stopped unfinished.", "properties": {"electron barrier": {"bar": "missed, with an error in a change of substrate of 0.63 eV, against a bar of 0.40 and 1.31 for predicting no change", "least_change_taken_as_resolved": "0.65 eV"}, "hole barrier": {"bar": "missed, with an error in a change of substrate of 0.80 eV, against a bar of 0.40 and 1.71 for predicting no change", "least_change_taken_as_resolved": "0.8 eV"}}, "failed": {"a barrier's change between two metals on one substrate": "an error of 0.44 eV, against a bar of 0.40 and 0.38 for predicting no change", "work of separation": "an error in a change of 1.04 J/m², against a bar of 0.45 and 0.54 for predicting no change"}}, "known_limit": "Against measurements of liquid metals on crystals with a gap, this method's works of separation did worse than predicting no change. They are those of ideal, clean faces, and can be many times the measured ones, above all on diamond, SiC and nitrides. Our DFT code often warns that a k-mesh, which is shifted off Γ, lacks the crystal's symmetry. For 107 bulk crystals with that warning, the HSE06 gaps were within 0.1 eV of VASP's. Its effect on the slabs is untested.", "warnings": ["The 4f electrons of Pr are held in the core, as for a trivalent atom, by pslibrary's PAW files with an added f projector that was set by agreement with VASP.", "Nothing tests how far the two crystals would react in time, or whether this interface could be grown. Other faces, endings or oxygen contents can give very different values."], "substrate": {"formula": "RbBr", "space_group": "Fm-3m", "lattice_lengths_A": [6.857, 6.857, 6.857], "face": "(100)", "cells_in_the_ending": 1, "outer_planes_before_relaxing": "RbBr, RbBr at 3.4 Å", "on_the_relaxed_bare_face": "each element's outermost atom lies at a depth of 0.0 Å for Br and 0.0 Å for Rb", "hse06_gap_eV": 5.36, "r2scan_rvv10_gap_without_spin_orbit_coupling_eV": 4.85, "spin_orbit_coupling_included": true, "bare_ionisation_energy_eV": 6.38, "bare_electron_affinity_eV": 1.02}, "film": {"formula": "PrMg", "space_group": "Pm-3m", "lattice_lengths_A": [3.909, 3.909, 3.909], "face": "(100)", "cells_in_the_ending": 1, "outer_planes_before_relaxing": "Pr, Mg at 2.0 Å", "on_the_relaxed_bare_face": "each element's outermost atom lies at a depth of 0.0 Å for Pr and 1.9 Å for Mg", "note": "The lattice lengths are the unstrained crystal's, and the bare levels the strained film's.", "bare_work_function_eV": 2.61}, "fit": "8 cells of PrMg(100) on 5 of RbBr(100), with [01-1] along [01-3], in 117.5 Å² and 108 atoms; the film is strained by −2.0% and −2.0% in the plane and +3.2% along its normal", "values": {"electron_barrier_eV": 0.3, "hole_barrier_eV": 5.06, "work_of_separation_J_per_m2": 0.33, "shortest_distance_across_A": 3.24, "interface_dipole_eV": 1.29}, "standard_errors": {}, "definitions": {"electron_barrier_eV": "The substrate's conduction edge less the Fermi level.", "hole_barrier_eV": "The Fermi level less the substrate's valence edge.", "work_of_separation_J_per_m2": "The energy to part the interface into two relaxed slabs, with the film still strained.", "shortest_distance_across_A": "The shortest distance between an atom of the substrate and one of the film.", "interface_dipole_eV": "How far joining raises the film's levels against the substrate's, from where a common vacuum level puts them."}, "search": ["the learned potential PET-MAD, with D3's dispersion, relaxed 32 placings of 2 pairs of endings, and has a work of separation of 0.37 J/m² for this one", "RbBr ends, before relaxing and in one cell of its face, in RbBr, RbBr at 3.4 Å", "PrMg ends, before relaxing and in one cell of its face, in Pr, Mg at 2.0 Å", "the potential has no spin, and was given La in place of Pr"], "other_endings": ["in the same DFT with PrMg ending in Mg, Pr at 2.0 Å, which ranks 0.10 J/m² behind: electron barrier 0.98 eV, hole barrier 4.38 eV, dipole +1.45 eV and work of separation 0.24 J/m², with a bare work function of 3.45 eV for PrMg and Mg–Br nearest across (its joined cell's furthest atom, of Mg, moved 0.50 Å)"], "bonding": "shortest distance across 3.24 Å (Pr–Br, the film's atom first); contacts within 1.17 times their covalent radii and 0.7 Å of both atoms' shortest: Pr–Br 4.3 per nm² at 3.24–3.61 Å, Pr–Rb 5.1 per nm² at 3.76–4.07 Å", "structure": {"cell_A": [[4.848, 9.697, 0.0], [-9.697, 4.848, 0.0], [0.0, 0.0, 44.8]], "symbols": "Rb Br Rb Br Rb Br Rb Br Rb Br Rb Br Rb Br Rb Br Rb Br Rb Br Rb Br Rb Br Rb Br Rb Br Rb Br Rb Br Rb Br Rb Br Rb Br Rb Br Rb Br Rb Br Rb Br Rb Br Rb Br Rb Br Rb Br Rb Br Rb Br Rb Br Mg Pr Mg Pr Mg Pr Mg Pr Mg Pr Mg Pr Mg Pr Mg Pr Mg Pr Mg Pr Mg Pr Mg Pr Mg Pr Mg Pr Mg Pr Mg Pr Mg Pr Mg Pr Mg Pr Mg Pr Mg Pr Mg Pr Mg Pr Mg Pr", "substrate_atoms": 60, "positions_from_the_learned_potential_A": [[-2.42, 7.27, 6.93], [-4.85, 4.85, 6.93], [-4.84, 4.86, 10.35], [-2.43, 7.27, 10.35], [-2.42, 7.27, 13.79], [-4.85, 4.85, 13.79], [-4.85, 4.85, 17.21], [-2.42, 7.27, 17.21], [-2.44, 7.25, 20.55], [-4.88, 4.87, 20.82], [-5.04, 4.75, 24.15], [-2.45, 7.19, 24.78], [-2.42, 12.12, 6.93], [-4.85, 9.7, 6.93], [-4.84, 9.71, 10.35], [-2.43, 12.12, 10.35], [-2.42, 12.12, 13.79], [-4.85, 9.7, 13.79], [-4.85, 9.7, 17.21], [-2.42, 12.12, 17.21], [-2.41, 12.07, 20.58], [-4.88, 9.66, 20.71], [-4.77, 9.46, 23.98], [-2.46, 11.94, 24.2], [-7.27, 7.27, 6.93], [4.85, 9.7, 6.93], [-9.69, 4.86, 10.35], [-7.28, 7.27, 10.35], [-7.27, 7.27, 13.79], [0.0, 0.0, 13.79], [0.0, 0.0, 17.21], [-7.27, 7.27, 17.21], [-7.31, 7.24, 20.52], [4.83, 9.67, 20.74], [4.83, 9.66, 24.04], [-7.55, 7.32, 24.92], [2.42, 7.27, 6.93], [-0.0, 4.85, 6.93], [0.01, 4.86, 10.35], [2.42, 7.27, 10.35], [2.42, 7.27, 13.79], [0.0, 4.85, 13.79], [0.0, 4.85, 17.21], [2.42, 7.27, 17.21], [2.44, 7.26, 20.53], [-0.0, 4.85, 20.69], [-0.02, 5.01, 23.95], [2.69, 7.13, 24.88], [-2.42, 2.42, 6.93], [-0.0, 9.7, 6.93], [0.01, 9.71, 10.35], [-2.43, 2.42, 10.35], [-2.42, 2.42, 13.79], [0.0, 9.7, 13.79], [0.0, 9.7, 17.21], [-2.42, 2.42, 17.21], [-2.46, 2.42, 20.58], [0.01, 9.63, 20.85], [0.16, 9.75, 24.2], [-2.39, 2.58, 24.27], [-6.78, 7.83, 37.87], [0.49, 4.2, 35.76], [-6.78, 7.84, 33.67], [0.49, 4.15, 31.65], [-6.65, 7.91, 29.62], [0.63, 3.98, 27.66], [-4.35, 12.68, 37.87], [2.92, 9.05, 35.76], [-4.35, 12.68, 33.67], [2.87, 9.04, 31.6], [-4.31, 12.73, 29.56], [2.85, 8.91, 27.64], [-5.56, 4.2, 37.87], [-7.99, 5.41, 35.76], [-5.57, 4.2, 33.67], [-7.93, 5.42, 31.59], [-5.47, 4.15, 29.44], [-7.88, 5.54, 27.64], [-1.93, 5.41, 37.87], [-4.35, 6.62, 35.76], [-1.93, 5.41, 33.67], [-4.3, 6.61, 31.6], [-1.87, 5.28, 29.53], [-4.21, 6.7, 27.62], [-3.14, 9.04, 37.87], [-5.57, 10.26, 35.76], [-3.14, 9.05, 33.67], [-5.57, 10.32, 31.65], [-3.21, 9.19, 29.52], [-5.73, 10.49, 27.64], [0.5, 10.26, 37.87], [-1.93, 11.47, 35.76], [0.49, 10.26, 33.67], [-1.91, 11.5, 31.59], [0.41, 10.28, 29.42], [-2.04, 11.61, 27.38], [-0.72, 1.77, 37.87], [-3.14, 2.98, 35.76], [-0.72, 1.78, 33.67], [-3.16, 2.94, 31.59], [-0.74, 1.71, 29.57], [-3.0, 2.85, 27.41], [1.71, 6.62, 37.87], [-0.72, 7.83, 35.76], [1.71, 6.62, 33.67], [-0.79, 7.86, 31.6], [1.57, 6.57, 29.61], [-0.92, 7.75, 27.6]], "relaxed_positions_A": [[-2.42, 7.27, 6.93], [-4.85, 4.85, 6.93], [-4.84, 4.86, 10.35], [-2.43, 7.27, 10.35], [-2.42, 7.27, 13.79], [-4.85, 4.85, 13.79], [-4.85, 4.85, 17.21], [-2.42, 7.27, 17.21], [-2.42, 7.26, 20.72], [-4.86, 4.86, 20.6], [-4.92, 4.81, 23.99], [-2.38, 7.27, 24.27], [-2.42, 12.12, 6.93], [-4.85, 9.7, 6.93], [-4.84, 9.71, 10.35], [-2.43, 12.12, 10.35], [-2.42, 12.12, 13.79], [-4.85, 9.7, 13.79], [-4.85, 9.7, 17.21], [-2.42, 12.12, 17.21], [-2.42, 12.09, 20.65], [-4.86, 9.66, 20.64], [-4.8, 9.61, 24.03], [-2.39, 12.01, 24.05], [-7.27, 7.27, 6.93], [4.85, 9.7, 6.93], [-9.69, 4.86, 10.35], [-7.28, 7.27, 10.35], [-7.27, 7.27, 13.79], [0.0, 0.0, 13.79], [0.0, 0.0, 17.21], [-7.27, 7.27, 17.21], [-7.29, 7.26, 20.71], [4.85, 9.69, 20.61], [4.83, 9.67, 24.0], [-7.36, 7.17, 24.3], [2.42, 7.27, 6.93], [-0.0, 4.85, 6.93], [0.01, 4.86, 10.35], [2.42, 7.27, 10.35], [2.42, 7.27, 13.79], [0.0, 4.85, 13.79], [0.0, 4.85, 17.21], [2.42, 7.27, 17.21], [2.45, 7.26, 20.72], [0.01, 4.85, 20.64], [-0.01, 4.88, 24.03], [2.52, 7.3, 24.22], [-2.42, 2.42, 6.93], [-0.0, 9.7, 6.93], [0.01, 9.71, 10.35], [-2.43, 2.42, 10.35], [-2.42, 2.42, 13.79], [0.0, 9.7, 13.79], [0.0, 9.7, 17.21], [-2.42, 2.42, 17.21], [-2.43, 2.43, 20.66], [0.01, 9.67, 20.59], [0.08, 9.69, 23.99], [-2.48, 2.51, 24.06], [-6.79, 7.85, 37.43], [0.48, 4.21, 35.32], [-6.79, 7.85, 33.23], [0.45, 4.19, 31.32], [-6.72, 7.85, 29.48], [0.59, 4.14, 27.66], [-4.37, 12.7, 37.43], [2.9, 9.06, 35.32], [-4.37, 12.7, 33.23], [2.87, 9.07, 31.26], [-4.32, 12.78, 29.32], [2.86, 8.89, 27.44], [-5.58, 4.21, 37.43], [-8.01, 5.42, 35.32], [-5.58, 4.21, 33.23], [-7.98, 5.41, 31.27], [-5.52, 4.19, 29.19], [-7.91, 5.61, 27.45], [-1.94, 5.42, 37.43], [-4.37, 6.64, 35.32], [-1.94, 5.43, 33.23], [-4.33, 6.62, 31.26], [-1.95, 5.35, 29.33], [-4.31, 6.76, 27.5], [-3.15, 9.06, 37.43], [-5.58, 10.27, 35.32], [-3.16, 9.06, 33.23], [-5.56, 10.32, 31.3], [-3.14, 9.16, 29.32], [-5.7, 10.34, 27.65], [0.48, 10.27, 37.43], [-1.95, 11.49, 35.32], [0.48, 10.28, 33.23], [-1.91, 11.52, 31.24], [0.41, 10.28, 29.15], [-2.07, 11.59, 27.24], [-0.73, 1.79, 37.43], [-3.16, 3.0, 35.32], [-0.73, 1.79, 33.23], [-3.18, 2.96, 31.23], [-0.75, 1.71, 29.33], [-3.0, 2.91, 27.27], [1.69, 6.64, 37.43], [-0.73, 7.85, 35.32], [1.69, 6.64, 33.23], [-0.77, 7.88, 31.26], [1.59, 6.65, 29.44], [-0.86, 7.72, 27.42]], "largest_force_eV_per_A": 0.075}, "run_times": ["structure search with the learned potential PET-MAD and D3 (108 atoms): 73 s on 16 vCPUs (AMD EPYC).", "r²SCAN+rVV10 potentials and edges of a bulk crystal in our DFT code (2 atoms): 4 s on 16 vCPUs (AMD EPYC).", "HSE06 band edges of a bulk crystal in our DFT code (2 atoms): 5 s on 16 vCPUs (AMD EPYC).", "r²SCAN+rVV10 relaxation of a slab in our DFT code, 5 runs (48 to 108 atoms): 25 to 1,376 s each on 16 vCPUs (Intel Xeon).", "r²SCAN+rVV10 single point of a slab in our DFT code, 5 runs (48 to 108 atoms): 42 to 561 s each on 16 vCPUs (AMD EPYC, Intel Xeon)."]}